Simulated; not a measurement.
{"subject": "Diffusion of S in place of Si, with one Si vacancy, along the (114)[1-10] symmetric tilt boundary of WSi2 (C11b)", "series": ["Vacancies, alone or with a guest, diffusing along the (114)[1-10] symmetric tilt boundary of WSi2 (C11b), in which the moving element changes", "Diffusion of S in place of Si, with one Si vacancy, along grain boundaries of WSi2 (C11b), in which the boundary changes"], "method": "Plane-wave PAW r²SCAN, at a cutoff of 330 eV, with no spin–orbit coupling, zero-point energy, tunnelling or entropy. The periodic cell has 144 sites and one defect, 9.1 Å from its images. Its size is fixed, as are the atoms at its second boundary, 12.0 Å away. The perfect crystal's cell has 81 sites, and meshes that are about as dense. The perfect crystal's lowest form was also relaxed in r²SCAN in a cell of 432 sites. That changes its lowest energy by -0.25 eV in r²SCAN, -0.20 eV in PBEsol and -0.20 eV in RPBE, and the segregation energies count from there. The perfect crystal's barriers are still the smaller cell's. A learned potential proposed the defect's forms and the hops between them, some of several atoms at once, within about 4.5 Å of the boundary. An optimiser of ours then relaxed on r²SCAN's forces the forms that might be lowest, and the forms and saddles of the lowest routes, aiming at 0.03 eV/Å, on 4 k-points and with a Gaussian smearing of 0.25 eV. Those runs had no spin. It passed by those of the host's hops that the potential, corrected by the case's DFT results, put about 0.3 eV or more under their route's top. Hops in which atoms pass from site to site in a ring round the cell, or that take an antisite about half its width from the rest of the defect, were left out. Each relaxed hop was traced from end to end, in steps that move no atom by more than about 1 Å, so a short one may have no points but its ends and its top. No frequencies were calculated. Each energy is a single point on 29 k-points, with a search for lower electronic states, extrapolated from a smearing of 0.15 eV. There the program solves a few k-points and interpolates to the rest, and the search's trials take a coarser mesh. The other methods are such single points on r²SCAN's deciding structures, on 29 k-points, scaled to their own volume of WSi2: PBEsol (330 eV, lengths × 0.9988) and RPBE (330 eV, lengths × 1.011). Lengths, charges and moments are r²SCAN's. A route is a chain of hops that carries S on without end, at least partly along the named direction, and its migration barrier is its highest point over that defect's lowest form. A guest and its vacancy or extra atom travel together, within about half the cell's width, so routes on which they part are left out. Of the host's atoms only Si was sent from site to site, so forms and routes with antisites weren't sought, though any that turned up count. They could raise or lower the barrier. Each migration barrier counts from the lowest state in its own cell, so where the boundary binds the mover it can have a higher one than the crystal and still carry more.", "known_errors": "In random cases without a gap, a second search, twice as hard and on another potential, changed the easiest direction's value by 0.03 eV on average (2% of the mean value), and by over 0.1 eV in 4 of 32, and the other direction's by 0.02 eV on average (1% of the mean value), and by over 0.1 eV in 3 of 32. In tests, mostly of metals' grain boundaries, a new search in a cell of about twice the area changed the easiest direction's value by 0.15 eV on average (8% of the mean value), and by over 0.1 eV in 7 of 12, and the other direction's by 0.13 eV on average (6% of the mean value), and by over 0.1 eV in 3 of 11. One ordered boundary or interface at 0 K isn't a real one, which is more disordered and has many routes. In MoSi2 and WSi2 a defect's energy can converge slowly with the cell's size. So a weak binding's sign may differ at a lower coverage. ", "lab_check": "Too few measurements could be compared to pass or fail our migration barriers in conducting compounds. The mean error of r²SCAN was 1.56 eV for 3 loosely measured activation energies of guests in films of TiN (205% of their size, with all of ours too high). Such measurements disagree widely, and a film may have open gaps between its grains.", "clean_boundary": {"method": "r²SCAN", "crystal": "C11b", "disorientation_deg": 81.48, "energy_J_m2": 2.038, "excess_volume_A": 0.17, "work_of_separation_J_m2": 3.56, "roomiest_hole_radius_A": 2.04, "roomiest_hole_radius_in_the_bulk_A": 1.74, "repeat_in_coincidence_cells": 1, "found_by": "A search of 1,028 trials on interatomic potentials, ranked by the learned PET-MAD, varied the grains' slide, the boundary's number of atoms and its repeat, at the crystal's composition. r²SCAN relaxed the lowest candidates, and this is the lowest of those that ended soundly, or the simplest that ties with it. Another form lies within 3% of its energy."}, "in_the_perfect_crystal": [{"defect": "S in place of Si, with one Si vacancy", "searched": {"PET-MAD": {"starts": 42, "forms": 12, "paths": 23}, "r²SCAN": {"forms": 3, "paths": 2, "further_tops_looked_at": 1}}, "forms": [{"form": "A", "S": {"neighbours_A": {"W": [2.46, 2.46, 2.47, 2.47]}, "next_atom_beyond_those_A": 2.88, "Voronoi_volume_A3": 15.8, "from_the_nearest_Si_site_A": 0.39, "Bader_charge_e": -0.94}, "emptiest_Si_site_before_it_was_emptied": {"neighbours_A": {"Si": [2.58, 2.63, 2.63, 2.63, 2.63, 3.21, 3.21, 3.21, 3.21], "W": [2.61, 2.61, 2.61, 2.61, 2.61]}, "next_atom_beyond_those_A": 4.12, "Voronoi_volume_A3": 13.4}, "nearest_atom_to_that_site_now_A": 2.19, "S_to_that_A": 2.19, "over_the_lowest_form_eV": {"r²SCAN": 0.0}}, {"form": "B", "S": {"neighbours_A": {"W": [2.42, 2.58, 2.58, 2.58, 2.86], "Si": [2.65, 2.65, 2.7, 2.86, 3.03, 3.03]}, "next_atom_beyond_those_A": 3.38, "Voronoi_volume_A3": 15.2, "from_the_nearest_Si_site_A": 0.24, "Bader_charge_e": -0.89}, "emptiest_Si_site_before_it_was_emptied": {"neighbours_A": {"Si": [2.58, 2.63, 2.63, 2.63, 2.63, 3.21, 3.21, 3.21, 3.21], "W": [2.61, 2.61, 2.61, 2.61, 2.61]}, "next_atom_beyond_those_A": 4.12, "Voronoi_volume_A3": 13.4}, "nearest_atom_to_that_site_now_A": 2.41, "S_to_that_A": 2.41, "over_the_lowest_form_eV": {"r²SCAN": 0.41}}, {"form": "C", "S": {"neighbours_A": {"W": [2.52, 2.52, 2.56, 2.56, 2.66], "Si": [2.61, 2.68, 2.68, 2.76, 2.76]}, "next_atom_beyond_those_A": 3.23, "Voronoi_volume_A3": 13.8, "from_the_nearest_Si_site_A": 0.09, "Bader_charge_e": -0.95}, "emptiest_Si_site_before_it_was_emptied": {"neighbours_A": {"Si": [2.58, 2.63, 2.63, 2.63, 2.63, 3.21, 3.21, 3.21, 3.21], "W": [2.61, 2.61, 2.61, 2.61, 2.61]}, "next_atom_beyond_those_A": 4.12, "Voronoi_volume_A3": 13.4}, "nearest_atom_to_that_site_now_A": 2.43, "S_to_that_A": 3.16, "over_the_lowest_form_eV": {"r²SCAN": 0.57}}], "main_hops": [{"hop": 1, "between_forms": ["B", "B"], "atoms_that_move_A": [["S", 2.19]], "S_at_the_top": {"neighbours_A": {"Si": [2.35, 2.36], "W": [2.37, 2.37]}, "next_atom_beyond_those_A": 2.74, "Voronoi_volume_A3": 16.3, "Bader_charge_e": -1.08}, "top_over_its_two_ends_eV": {"r²SCAN": [0.72, 0.72]}, "top_over_the_lowest_form_eV": {"r²SCAN": 1.13}}, {"hop": 2, "between_forms": ["B", "C"], "atoms_that_move_A": [["Si", 2.45]], "Si_at_the_top": {"neighbours_A": {"Si": [2.35, 2.37], "W": [2.38, 2.4]}, "next_atom_beyond_those_A": 2.83, "Voronoi_volume_A3": 16.4, "Bader_charge_e": 0.05}, "top_over_its_two_ends_eV": {"r²SCAN": [0.87, 0.71]}, "top_over_the_lowest_form_eV": {"r²SCAN": 1.28}}], "lowest_route_in_any_direction": {"hops_in_a_repeat": 10, "repeat_A": 4.54, "highest_hop": 2, "migration_barrier_eV": {"r²SCAN": 1.28, "PBEsol": 1.22, "RPBE": 1.17}}}], "at_the_boundary": [{"defect": "S in place of Si, with one Si vacancy", "searched": {"PET-MAD": {"starts": 292, "forms": 292, "paths": 367}, "r²SCAN": {"forms": 51, "paths": 28, "further_tops_looked_at": 14}}, "forms": [{"form": "A", "S": {"height_A": 0.71, "neighbours_A": {"W": [2.34, 2.39, 2.45]}, "next_atom_beyond_those_A": 2.85, "Voronoi_volume_A3": 17.1, "from_the_nearest_Si_site_A": 0.38, "Bader_charge_e": -0.84}, "emptiest_Si_site_before_it_was_emptied": {"height_A": 0.21, "neighbours_A": {"Si": [2.33, 2.33, 2.53, 2.56, 2.79, 3.0], "W": [2.45, 2.55, 2.67, 2.94]}, "next_atom_beyond_those_A": 3.39, "Voronoi_volume_A3": 13.5}, "nearest_atom_to_that_site_now_A": 1.62, "S_to_that_A": 2.29, "host_atoms_well_off_their_sites": 2, "over_the_lowest_form_eV": {"r²SCAN": 0.0}}, {"form": "B", "S": {"height_A": 0.4, "neighbours_A": {"W": [2.4, 2.4, 2.42]}, "next_atom_beyond_those_A": 2.82, "Voronoi_volume_A3": 17.6, "from_the_nearest_Si_site_A": 1.19, "Bader_charge_e": -0.86}, "emptiest_Si_site_before_it_was_emptied": {"height_A": 0.21, "neighbours_A": {"Si": [2.33, 2.33, 2.53, 2.56, 2.79, 3.0], "W": [2.45, 2.55, 2.67, 2.94]}, "next_atom_beyond_those_A": 3.39, "Voronoi_volume_A3": 13.5}, "nearest_atom_to_that_site_now_A": 1.45, "S_to_that_A": 1.45, "over_the_lowest_form_eV": {"r²SCAN": 0.03}}, {"form": "C", "S": {"height_A": 0.45, "neighbours_A": {"W": [2.31, 2.35, 2.39], "Si": [2.48]}, "next_atom_beyond_those_A": 2.84, "Voronoi_volume_A3": 15.7, "from_the_nearest_Si_site_A": 1.3, "Bader_charge_e": -0.94}, "emptiest_Si_site_before_it_was_emptied": {"height_A": 0.21, "neighbours_A": {"Si": [2.33, 2.33, 2.53, 2.56, 2.79, 3.0], "W": [2.45, 2.55, 2.67, 2.94]}, "next_atom_beyond_those_A": 3.39, "Voronoi_volume_A3": 13.5}, "nearest_atom_to_that_site_now_A": 1.68, "S_to_that_A": 3.97, "host_atoms_well_off_their_sites": 1, "over_the_lowest_form_eV": {"r²SCAN": 0.23}}, {"form": "D", "S": {"height_A": 0.35, "neighbours_A": {"W": [2.35, 2.44, 2.44], "Si": [2.48, 2.56]}, "next_atom_beyond_those_A": 3.03, "Voronoi_volume_A3": 16.1, "from_the_nearest_Si_site_A": 0.62, "Bader_charge_e": -0.97}, "emptiest_Si_site_before_it_was_emptied": {"height_A": 1.59, "neighbours_A": {"Si": [2.33, 2.38, 2.54, 2.66, 2.94], "W": [2.55, 2.56, 2.59, 2.62, 2.71]}, "next_atom_beyond_those_A": 3.19, "Voronoi_volume_A3": 13.1}, "nearest_atom_to_that_site_now_A": 1.8, "S_to_that_A": 1.8, "over_the_lowest_form_eV": {"r²SCAN": 0.63}}, {"form": "E", "S": {"height_A": 0.44, "neighbours_A": {"W": [2.31, 2.42, 2.57], "Si": [2.34, 2.46, 2.48, 2.81, 2.83, 2.9]}, "next_atom_beyond_those_A": 3.33, "Voronoi_volume_A3": 13.5, "from_the_nearest_Si_site_A": 0.34, "Bader_charge_e": -1.18}, "emptiest_Si_site_before_it_was_emptied": {"height_A": 0.21, "neighbours_A": {"Si": [2.33, 2.33, 2.53, 2.56, 2.79, 3.0], "W": [2.45, 2.55, 2.67, 2.94]}, "next_atom_beyond_those_A": 3.39, "Voronoi_volume_A3": 13.5}, "nearest_atom_to_that_site_now_A": 2.03, "S_to_that_A": 4.75, "over_the_lowest_form_eV": {"r²SCAN": 1.13}}, {"form": "F", "S": {"height_A": 0.22, "neighbours_A": {"Si": [2.28, 2.42], "W": [2.37, 2.52, 2.54]}, "next_atom_beyond_those_A": 2.83, "Voronoi_volume_A3": 15.2, "from_the_nearest_Si_site_A": 0.46, "Bader_charge_e": -1.09}, "emptiest_Si_site_before_it_was_emptied": {"height_A": 0.65, "neighbours_A": {"Si": [2.38, 2.39, 2.52, 2.53, 2.79, 2.94], "W": [2.49, 2.53, 2.62, 2.76]}, "next_atom_beyond_those_A": 3.34, "Voronoi_volume_A3": 13.3}, "nearest_atom_to_that_site_now_A": 1.84, "S_to_that_A": 2.24, "host_atoms_well_off_their_sites": 1, "over_the_lowest_form_eV": {"r²SCAN": 1.45}}, {"form": "G", "S": {"height_A": 0.65, "neighbours_A": {"W": [2.38, 2.42, 2.5, 2.61], "Si": [2.48, 2.55, 2.58, 2.69, 2.91, 2.95]}, "next_atom_beyond_those_A": 3.28, "Voronoi_volume_A3": 13.5, "from_the_nearest_Si_site_A": 0.07, "Bader_charge_e": -1.03}, "emptiest_Si_site_before_it_was_emptied": {"height_A": 2.6, "neighbours_A": {"Si": [2.56, 2.58, 2.58, 2.62, 2.63], "W": [2.58, 2.6, 2.62, 2.62, 2.64]}, "next_atom_beyond_those_A": 3.16, "Voronoi_volume_A3": 13.3}, "nearest_atom_to_that_site_now_A": 1.89, "S_to_that_A": 4.34, "over_the_lowest_form_eV": {"r²SCAN": 2.16}}, {"form": "H", "S": {"height_A": 0.01, "neighbours_A": {"W": [2.19, 2.32, 2.41, 2.41], "Si": [2.27, 2.63]}, "next_atom_beyond_those_A": 2.82, "Voronoi_volume_A3": 13.3, "from_the_nearest_Si_site_A": 1.25, "Bader_charge_e": -1.23}, "emptiest_Si_site_before_it_was_emptied": {"height_A": 0.21, "neighbours_A": {"Si": [2.33, 2.33, 2.53, 2.56, 2.79, 3.0], "W": [2.45, 2.55, 2.67, 2.94]}, "next_atom_beyond_those_A": 3.39, "Voronoi_volume_A3": 13.5}, "nearest_atom_to_that_site_now_A": 2.14, "S_to_that_A": 3.15, "over_the_lowest_form_eV": {"r²SCAN": 2.21}}, {"form": "I", "S": {"height_A": 0.63, "neighbours_A": {"W": [2.39, 2.41, 2.51, 2.64], "Si": [2.47, 2.51, 2.58, 2.7, 2.92, 2.96]}, "next_atom_beyond_those_A": 3.29, "Voronoi_volume_A3": 13.5, "from_the_nearest_Si_site_A": 0.05, "Bader_charge_e": -1.03}, "emptiest_Si_site_before_it_was_emptied": {"height_A": 3.08, "neighbours_A": {"Si": [2.55, 2.63, 2.63, 2.63, 2.63, 3.08, 3.19, 3.2, 3.21], "W": [2.57, 2.61, 2.62, 2.65, 2.65]}, "next_atom_beyond_those_A": 4.09, "Voronoi_volume_A3": 13.4}, "nearest_atom_to_that_site_now_A": 2.26, "S_to_that_A": 4.77, "over_the_lowest_form_eV": {"r²SCAN": 2.85}}], "main_hops": [{"hop": 1, "between_forms": ["C", "E"], "atoms_that_move_A": [["Si", 1.44], ["S", 1.36]], "S_at_the_top": {"height_A": 0.48, "neighbours_A": {"W": [2.31, 2.38, 2.72], "Si": [2.48, 2.5, 2.55, 2.83, 2.87, 2.93]}, "next_atom_beyond_those_A": 3.32, "Voronoi_volume_A3": 14.4, "Bader_charge_e": -1.02}, "top_over_its_two_ends_eV": {"r²SCAN": [1.27, 0.37]}, "top_over_the_lowest_form_eV": {"r²SCAN": 1.5}}, {"hop": 2, "between_forms": ["F", "D"], "atoms_that_move_A": [["Si", 2.02]], "Si_at_the_top": {"height_A": 1.22, "neighbours_A": {"Si": [2.25, 2.55, 2.76], "W": [2.34, 2.37, 2.51], "S": [2.44]}, "next_atom_beyond_those_A": 3.01, "Voronoi_volume_A3": 14.0, "Bader_charge_e": 0.09}, "top_over_its_two_ends_eV": {"r²SCAN": [0.48, 1.3]}, "top_over_the_lowest_form_eV": {"r²SCAN": 1.93}}, {"hop": 3, "between_forms": ["C", "H"], "atoms_that_move_A": [["S", 2.35], ["Si", 2.14], ["Si", 1.54]], "S_at_the_top": {"height_A": 0.11, "neighbours_A": {"W": [2.11, 2.21, 2.26], "Si": [2.45, 2.6, 2.63]}, "next_atom_beyond_those_A": 3.18, "Voronoi_volume_A3": 14.3, "Bader_charge_e": -1.08}, "top_over_its_two_ends_eV": {"r²SCAN": [2.75, 0.77]}, "top_over_the_lowest_form_eV": {"r²SCAN": 2.99}}, {"hop": 4, "between_forms": ["G", "I"], "atoms_that_move_A": [["Si", 2.36]], "Si_at_the_top": {"height_A": 2.73, "neighbours_A": {"W": [2.41, 2.55, 2.91], "Si": [2.44, 2.6, 2.71, 2.74, 2.81]}, "next_atom_beyond_those_A": 3.22, "Voronoi_volume_A3": 16.2, "Bader_charge_e": 0.08}, "top_over_its_two_ends_eV": {"r²SCAN": [1.2, 0.51]}, "top_over_the_lowest_form_eV": {"r²SCAN": 3.36}}], "lowest_route_along_[1-10]": {"hops_in_a_repeat": 11, "repeat_A": {"[1-10]": 4.54, "[22-1]": 0.0}, "highest_hop": 2, "migration_barrier_eV": {"r²SCAN": 1.93, "PBEsol": 1.78, "RPBE": 1.77}}, "lowest_route_along_[22-1]": {"hops_in_a_repeat": 19, "repeat_A": {"[1-10]": 2.27, "[22-1]": 5.99}, "highest_hop": 4, "migration_barrier_eV": {"r²SCAN": 3.36, "PBEsol": 3.06, "RPBE": 3.05}}}], "result": {"in the perfect crystal": {"migration_barrier_eV": {"r²SCAN": 1.28, "PBEsol": 1.22, "RPBE": 1.17}}, "along [1-10]": {"migration_barrier_eV": {"r²SCAN": 1.93, "PBEsol": 1.78, "RPBE": 1.77}}, "along [22-1]": {"migration_barrier_eV": {"r²SCAN": 3.36, "PBEsol": 3.06, "RPBE": 3.05}}, "segregation_energy_eV_negative_if_bound": {"r²SCAN": -2.48, "PBEsol": -2.39, "RPBE": -2.34}, "easiest_top_over_the_lowest_state_in_the_perfect_crystal_eV": {"r²SCAN": -0.55, "PBEsol": -0.61, "RPBE": -0.57}, "easiest_direction_less_the_perfect_crystal_eV": {"r²SCAN": 0.65, "PBEsol": 0.56, "RPBE": 0.6}, "agreement": "The methods agree on the sign. In r²SCAN, PBEsol and RPBE the migration barrier is higher along the boundary. They span 0.09 eV, or 14% of the largest.", "with_the_segregation_energy_counted": {"about": "That difference plus the segregation energy is the change in the activation energy of the flux that this defect carries, while it's dilute and in equilibrium with the perfect crystal. A strongly bound one soon fills its sites, and then gains less. Another defect may carry more.", "easiest_direction_less_the_perfect_crystal_eV": {"r²SCAN": -1.83, "PBEsol": -1.83, "RPBE": -1.73}, "agreement": "The methods agree on the sign. In r²SCAN, PBEsol and RPBE that flux has a lower activation energy along the boundary. They span 0.10 eV, or 5% of the largest."}, "log10_rates": {"about": "The common logarithm of (kT/h) exp(−E/kT), per second, with that migration barrier as E. The prefactor is assumed, and entropies and correlation are left out, so it may be off by a few powers of ten. It's for a defect that is already there.", "at_100_C": {"easiest direction": {"r²SCAN": -13.2, "PBEsol": -11.2, "RPBE": -11.0, "spread": 2.2}, "perfect crystal": {"r²SCAN": -4.4, "PBEsol": -3.6, "RPBE": -2.9, "spread": 1.5}}, "at_400_C": {"easiest direction": {"r²SCAN": -1.3, "PBEsol": -0.2, "RPBE": -0.1, "spread": 1.2}, "perfect crystal": {"r²SCAN": 3.6, "PBEsol": 4.0, "RPBE": 4.4, "spread": 0.8}}}}, "structures": {"of": "S in place of Si, with one Si vacancy, at the boundary, relaxed in r²SCAN", "cell_A": [[6.8128, -5.9878, 0.0], [6.8128, 5.9878, 0.0], [0.0, 0.0, 24.0096]], "boundary_at_z_A": 12.0, "symbols": "W W W W W W Si Si Si Si Si Si Si Si Si Si Si Si Si Si Si Si Si Si W W W W W W W W W W W W W W W W W W W W W W W W W W W W W W W W W W W W W W W W W W Si Si Si Si Si Si Si Si Si Si Si Si Si Si Si Si Si Si Si Si Si Si Si Si Si Si Si Si Si Si Si Si Si Si Si Si Si Si Si Si Si Si Si Si Si Si Si Si Si Si Si Si Si Si Si Si Si Si Si Si Si Si Si Si Si Si Si Si Si Si Si Si Si Si Si Si S", "lowest_form_A": [[0.14, 4.98, 0.59], [4.12, 0.9, 22.95], [4.68, 4.98, 0.59], [8.66, 0.9, 22.95], [9.22, 4.98, 0.59], [13.2, 0.9, 22.95], [0.85, 2.56, 0.21], [2.73, 1.5, 1.09], [2.54, 4.21, 1.71], [1.9, 0.11, 22.13], [-0.33, 3.46, 22.42], [2.28, 4.47, 23.36], [5.39, 2.56, 0.21], [7.27, 1.5, 1.09], [7.08, 4.21, 1.71], [6.44, 0.11, 22.13], [4.22, 3.46, 22.42], [6.82, 4.47, 23.36], [9.93, 2.56, 0.21], [11.82, 1.5, 1.09], [11.62, 4.21, 1.71], [10.98, 0.11, 22.13], [8.76, 3.46, 22.42], [11.36, 4.47, 23.36], [0.37, 0.75, 2.11], [2.57, 2.48, 3.57], [0.3, 4.2, 5.05], [-2.0, 5.93, 6.53], [2.54, 1.66, 8.05], [0.24, 3.37, 9.41], [-1.96, 5.14, 10.91], [2.19, 0.97, 12.62], [1.97, 5.22, 14.17], [-0.26, 3.46, 15.69], [2.0, 1.75, 17.07], [4.24, 0.06, 18.54], [-0.32, 4.34, 20.05], [1.98, 2.63, 21.5], [4.91, 0.76, 2.11], [7.11, 2.48, 3.58], [4.84, 4.2, 5.06], [2.56, 5.93, 6.53], [7.08, 1.67, 8.05], [4.77, 3.38, 9.51], [2.58, 5.12, 10.95], [6.75, 0.83, 12.57], [6.54, 5.24, 14.11], [4.28, 3.44, 15.6], [6.54, 1.77, 17.05], [8.79, 0.06, 18.55], [4.23, 4.34, 20.03], [6.52, 2.63, 21.5], [9.46, 0.76, 2.11], [11.65, 2.48, 3.57], [9.38, 4.2, 5.07], [7.09, 5.93, 6.54], [11.62, 1.66, 8.01], [9.31, 3.38, 9.52], [7.04, 5.18, 11.0], [11.36, 0.99, 12.5], [11.16, 5.16, 14.05], [8.84, 3.49, 15.56], [11.06, 1.76, 17.05], [13.33, 0.05, 18.54], [8.77, 4.34, 20.03], [11.06, 2.63, 21.5], [0.28, 3.31, 2.59], [0.32, 5.9, 3.08], [2.57, 5.07, 4.1], [0.29, 1.63, 4.55], [2.55, 0.78, 5.58], [2.56, 3.36, 6.04], [0.27, 2.52, 7.04], [0.27, 5.1, 7.51], [2.52, 4.24, 8.52], [0.27, 0.8, 8.99], [0.28, 5.89, 10.02], [2.39, 2.59, 10.51], [0.12, 1.7, 11.38], [2.94, 3.41, 12.77], [-0.18, 1.75, 13.72], [1.92, 2.64, 14.7], [1.99, 0.04, 15.08], [-0.3, 0.89, 16.11], [2.01, 4.35, 16.58], [-0.29, 5.2, 17.59], [-0.29, 2.63, 18.05], [1.97, 3.47, 19.07], [1.96, 0.9, 19.55], [-0.31, 1.75, 20.52], [1.93, 5.21, 20.98], [4.82, 3.31, 2.6], [4.86, 5.9, 3.08], [7.12, 5.07, 4.11], [4.83, 1.63, 4.55], [7.1, 0.79, 5.58], [7.1, 3.36, 6.06], [4.81, 2.52, 7.06], [4.82, 5.09, 7.53], [7.06, 4.24, 8.57], [4.8, 0.82, 8.97], [4.77, 5.94, 10.02], [6.99, 2.63, 10.6], [4.69, 1.65, 11.33], [4.94, 4.43, 12.11], [4.48, 1.69, 13.7], [6.58, 2.69, 14.51], [6.57, 0.01, 15.14], [4.27, 0.9, 16.1], [6.53, 4.33, 16.53], [4.26, 5.2, 17.54], [4.26, 2.64, 18.02], [6.51, 3.47, 19.06], [6.51, 0.9, 19.54], [4.24, 1.75, 20.52], [6.47, 5.21, 20.98], [9.36, 3.32, 2.6], [9.4, 5.9, 3.08], [11.66, 5.07, 4.1], [9.38, 1.63, 4.55], [11.64, 0.78, 5.56], [11.64, 3.36, 6.03], [9.36, 2.53, 7.07], [9.34, 5.1, 7.56], [11.6, 4.25, 8.51], [9.35, 0.81, 8.98], [9.32, 5.92, 10.13], [11.68, 2.54, 10.38], [9.04, 1.54, 11.36], [10.44, 3.35, 12.18], [8.61, 4.45, 13.04], [8.88, 1.71, 13.73], [11.17, 2.64, 14.58], [11.05, 0.0, 14.99], [8.82, 0.9, 16.11], [11.09, 4.33, 16.56], [8.79, 5.19, 17.56], [8.8, 2.63, 18.03], [11.05, 3.47, 19.06], [11.05, 0.9, 19.54], [8.78, 1.75, 20.52], [11.01, 5.21, 20.98], [-0.52, 4.52, 12.72]], "top_of_the_easiest_route_A": [[0.14, 4.98, 0.59], [4.12, 0.9, 22.95], [4.68, 4.98, 0.59], [8.66, 0.9, 22.95], [9.22, 4.98, 0.59], [13.2, 0.9, 22.95], [0.85, 2.56, 0.21], [2.73, 1.5, 1.09], [2.54, 4.21, 1.71], [1.9, 0.11, 22.13], [-0.33, 3.46, 22.42], [2.28, 4.47, 23.36], [5.39, 2.56, 0.21], [7.27, 1.5, 1.09], [7.08, 4.21, 1.71], [6.44, 0.11, 22.13], [4.22, 3.46, 22.42], [6.82, 4.47, 23.36], [9.93, 2.56, 0.21], [11.82, 1.5, 1.09], [11.62, 4.21, 1.71], [10.98, 0.11, 22.13], [8.76, 3.46, 22.42], [11.36, 4.47, 23.36], [0.4, 0.75, 2.1], [2.6, 2.46, 3.57], [0.35, 4.18, 5.04], [-1.92, 5.91, 6.54], [2.61, 1.61, 8.01], [0.31, 3.4, 9.4], [-1.78, 5.08, 10.96], [2.09, 1.03, 12.73], [1.9, 5.24, 14.12], [-0.33, 3.52, 15.53], [1.92, 1.79, 17.09], [4.2, 0.07, 18.53], [-0.35, 4.36, 20.03], [1.96, 2.64, 21.51], [4.94, 0.75, 2.11], [7.14, 2.47, 3.56], [4.89, 4.19, 5.06], [2.63, 5.91, 6.54], [7.17, 1.64, 8.02], [4.9, 3.37, 9.51], [2.71, 5.1, 10.99], [6.58, 0.99, 12.6], [6.42, 5.23, 14.12], [4.2, 3.51, 15.6], [6.46, 1.8, 17.07], [8.74, 0.08, 18.54], [4.19, 4.35, 20.04], [6.5, 2.64, 21.5], [9.48, 0.75, 2.11], [11.69, 2.47, 3.57], [9.43, 4.18, 5.06], [7.15, 5.89, 6.51], [11.7, 1.65, 8.04], [9.41, 3.34, 9.52], [7.22, 5.11, 10.98], [11.12, 0.94, 12.65], [10.96, 5.22, 14.1], [8.75, 3.5, 15.57], [11.01, 1.8, 17.07], [13.28, 0.08, 18.53], [8.74, 4.35, 20.04], [11.05, 2.64, 21.5], [0.3, 3.31, 2.6], [0.35, 5.89, 3.08], [2.62, 5.05, 4.11], [0.34, 1.61, 4.54], [2.61, 0.78, 5.59], [2.62, 3.34, 6.07], [0.36, 2.51, 7.03], [0.36, 5.09, 7.52], [2.63, 4.14, 8.62], [0.26, 0.68, 8.83], [0.38, 5.9, 10.09], [0.92, 1.58, 10.78], [-0.39, 4.43, 13.05], [-0.29, 1.74, 13.54], [1.94, 2.64, 14.69], [1.92, 0.07, 15.11], [-0.34, 0.96, 16.06], [1.93, 4.37, 16.56], [-0.35, 5.22, 17.56], [-0.35, 2.64, 18.04], [1.92, 3.49, 19.07], [1.93, 0.91, 19.55], [-0.33, 1.76, 20.52], [1.91, 5.22, 20.98], [4.84, 3.31, 2.6], [4.89, 5.89, 3.08], [7.16, 5.04, 4.09], [4.88, 1.62, 4.56], [7.16, 0.76, 5.56], [7.15, 3.33, 6.04], [4.88, 2.49, 7.07], [4.86, 5.06, 7.56], [7.15, 4.19, 8.52], [4.89, 0.8, 9.0], [4.92, 5.92, 10.18], [7.15, 2.54, 10.41], [4.27, 1.56, 11.26], [5.84, 3.39, 12.13], [4.13, 4.47, 13.18], [4.29, 1.76, 13.69], [6.5, 2.68, 14.59], [6.46, 0.09, 15.06], [4.2, 0.93, 16.1], [6.48, 4.37, 16.55], [4.2, 5.22, 17.57], [4.2, 2.64, 18.06], [6.47, 3.49, 19.06], [6.47, 0.92, 19.54], [4.21, 1.76, 20.52], [6.45, 5.22, 20.98], [9.38, 3.31, 2.6], [9.44, 5.89, 3.08], [11.7, 5.06, 4.11], [9.42, 1.62, 4.56], [11.7, 0.76, 5.57], [11.7, 3.34, 6.05], [9.43, 2.49, 7.07], [9.44, 5.06, 7.55], [11.69, 4.21, 8.53], [9.48, 0.75, 8.98], [9.5, 5.85, 10.12], [11.94, 2.46, 10.54], [9.03, 1.48, 11.34], [10.49, 3.39, 12.15], [8.63, 4.48, 13.09], [8.77, 1.76, 13.7], [11.05, 2.67, 14.58], [11.01, 0.1, 15.11], [8.73, 0.93, 16.1], [11.02, 4.36, 16.54], [8.74, 5.22, 17.57], [8.74, 2.65, 18.05], [11.01, 3.49, 19.06], [11.01, 0.92, 19.55], [8.75, 1.76, 20.52], [10.99, 5.22, 20.98], [1.63, 3.44, 12.19]]}, "run_times": ["search for forms and paths on the learned potential PET-MAD, 3 runs (143 atoms): 46 to 1,938 s each on 16 vCPUs (AMD EPYC 9755, Intel Xeon).", "r²SCAN relaxations of forms, paths and saddles in the DFT code, 66 runs (80 to 143 atoms): 147 to 1,682 s each on 8 vCPUs (AMD EPYC, Intel Xeon).", "search for forms and paths on the learned potential PET-MAD, 19 runs (80 to 143 atoms): 2 to 1,526 s each on 8 vCPUs (AMD EPYC, AMD EPYC 9755, Intel Xeon).", "r²SCAN relaxations of forms, paths and saddles in the DFT code, 21 runs (143 atoms): 9 to 35 s each on one H100.", "force constants on the learned potential PET-MAD, from which DFT's optimiser starts, 17 runs (143 atoms): 49 to 124 s each on 8 vCPUs (AMD EPYC 9755).", "r²SCAN single point, with a search for lower electronic states, in the DFT code, 15 runs (143 to 432 atoms): 22 to 51 s each on one H100.", "PBEsol stresses of the perfect crystal, for its lattice, in the DFT code (3 atoms): 22 s on 16 vCPUs (AMD EPYC).", "PBEsol single point, with a search for lower electronic states, in the DFT code, 6 runs (143 to 432 atoms): 18 to 30 s each on one H100.", "RPBE stresses of the perfect crystal, for its lattice, in the DFT code (3 atoms): 25 s on 16 vCPUs (AMD EPYC).", "RPBE single point, with a search for lower electronic states, in the DFT code, 7 runs (143 to 432 atoms): 18 to 36 s each on one H100.", "r²SCAN single point, with a search for lower electronic states, in the DFT code (144 atoms): 21 s on one H200.", "PBEsol single point, with a search for lower electronic states, in the DFT code (144 atoms): 18 s on one H200.", "r²SCAN single point, with a search for lower electronic states, in the DFT code, 7 runs (80 to 81 atoms): 194 to 678 s each on 8 vCPUs (AMD EPYC, Intel Xeon).", "PBEsol single point, with a search for lower electronic states, in the DFT code, 4 runs (80 to 81 atoms): 75 to 192 s each on 8 vCPUs (AMD EPYC, Intel Xeon).", "RPBE single point, with a search for lower electronic states, in the DFT code, 4 runs (80 to 81 atoms): 96 to 318 s each on 8 vCPUs (AMD EPYC, Intel Xeon).", "r²SCAN relaxation (80 atoms): 57 s on 8 vCPUs (Intel Xeon).", "r²SCAN relaxation (431 atoms): 17 s on one H100."]}